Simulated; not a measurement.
{"material": "Fm-3m Co(110) on Pnma SrV₂O₆(001)", "family": "metals on semiconductors and insulators", "design": {"substrate": "SrV2O6", "film": "Co Fm-3m", "fit": 1}, "method": "One abrupt interface between two stoichiometric slabs in vacuum, at 0 K, with the film strained to the substrate. Indices are on the axes of each space group's standard setting. Each crystal was relaxed beforehand in r²SCAN+rVV10 in VASP. The learned potential PET-MAD ranked its faces and endings, and with D3 chose the arrangement, and but for magnetic metals and some other magnets set the film's thinning and inner displacements and each slab's far face, which DFT holds as they are. r²SCAN+rVV10 in our DFT code (PAW, 480 eV, dipole correction) relaxed up to 6 Å on each side of the interface, and the same atoms of each slab alone, for up to three pairs of endings. The values are those of the pair with the highest work of separation less the cost of its two cuts, which is the potential's less what the bare slabs gain in DFT. Band edges are those of the unstrained bulk crystals in HSE06, plus any spin–orbit shift from r²SCAN in VASP, lined up by the atoms' potentials in each slab's middle, and followed to the interface along any field there.", "check_against_measurements": {"summary": "The barriers were compared with published measurements on 249 pairs, whatever face was measured and with a pair's two barriers related by its measured gap, and were 0.45 eV off for electrons and 0.53 for holes (root mean square), with the largest misses on wide gaps. Their differences between two substrates under one metal beat predicting none, though for electrons only narrowly without the gaps of over 5 eV, but those between two metals on one substrate didn't: they were 0.44 eV off against 0.38, though 70% of those measured at 0.2 eV or more had the right sign. The works were compared with those of 62 pairs, mostly from liquid drops on ceramics or glass and then raised by 28% (the median by which the solid metals' calculated surface energies exceed their liquids' measured surface tensions), and were 0.76 J/m² too high on average, most of all on nitrides, SiC and diamond, and their differences were worse than predicting none (1.04 against 0.54 J/m²). The dipole is unchecked. Where two metals' barriers were calculated to differ by 0.65 eV or more, the measured difference was typically a third of that, so a ranking of metals is the calculation's, and may not hold in real contacts. The 25 electron barriers that were calculated at 0.6 eV or less, with 1.5 eV or more for holes, were 0.5 eV too low on average. About a fifth of the library was added after this comparison: most of its magnets, ordered alloys and semimetals, every crystal of over 24 atoms, and those with Pr, Nd or a noble gas. Eleven electron barriers with those metals, seven of them Cr's, were then 0.77 eV off, or 0.43 without Cr on BN, which was 2.2 eV too low. Three more were stopped unfinished.", "properties": {"electron barrier": {"bar": "missed, with an error in a change of substrate of 0.63 eV, against a bar of 0.40 and 1.31 for predicting no change", "least_change_taken_as_resolved": "0.65 eV"}, "hole barrier": {"bar": "missed, with an error in a change of substrate of 0.80 eV, against a bar of 0.40 and 1.71 for predicting no change", "least_change_taken_as_resolved": "0.8 eV"}}, "failed": {"a barrier's change between two metals on one substrate": "an error of 0.44 eV, against a bar of 0.40 and 0.38 for predicting no change", "work of separation": "an error in a change of 1.04 J/m², against a bar of 0.45 and 0.54 for predicting no change"}}, "known_limit": "Against measurements of liquid metals on crystals with a gap, this method's works of separation did worse than predicting no change. They are those of ideal, clean faces, and can be many times the measured ones, above all on diamond, SiC and nitrides.", "warnings": ["Only those faces of SrV₂O₆ that have small cells were tried, so it may have one of lower energy.", "Nothing tests whether the two crystals would react, or whether this interface could be grown. Other faces, endings or oxygen contents can give very different values."], "substrate": {"formula": "SrV2O6", "space_group": "Pnma", "lattice_lengths_A": [9.663, 3.646, 12.536], "face": "(001)", "cells_in_the_ending": 1, "outer_planes_before_relaxing": "O, VO₂ at 0.7 Å, SrVO at 1.2 Å, O at 2.4 Å", "hse06_gap_eV": 4.21, "r2scan_rvv10_gap_without_spin_orbit_coupling_eV": 2.97, "spin_orbit_coupling_included": true, "bare_ionisation_energy_eV": 8.21, "bare_electron_affinity_eV": 4.0}, "film": {"formula": "Co", "space_group": "Fm-3m", "lattice_lengths_A": [3.502, 3.502, 3.502], "face": "(110)", "cells_in_the_ending": 1, "outer_planes_before_relaxing": "Co, Co at 1.2 Å, Co at 2.5 Å", "note": "The lattice lengths are the unstrained crystal's, and the bare levels the strained film's.", "bare_work_function_eV": 4.57}, "fit": "4 cells of Co(110) on 1 of SrV₂O₆(001), with [001] along [010], in 35.2 Å² and 94 atoms; the film is strained by +4.1% and −2.5% in the plane and −0.9% along its normal", "values": {"electron_barrier_eV": 0.61, "hole_barrier_eV": 3.6, "work_of_separation_J_per_m2": 1.3, "shortest_distance_across_A": 1.87, "interface_dipole_eV": -0.04}, "standard_errors": {}, "definitions": {"electron_barrier_eV": "The substrate's conduction edge less the Fermi level.", "hole_barrier_eV": "The Fermi level less the substrate's valence edge.", "work_of_separation_J_per_m2": "The energy to part the interface into two relaxed slabs, with the film still strained.", "shortest_distance_across_A": "The shortest distance between an atom of the substrate and one of the film.", "interface_dipole_eV": "How far joining raises the film's levels against the substrate's, from where a common vacuum level puts them."}, "search": ["the learned potential PET-MAD, with D3's dispersion, relaxed 32 placings, and has a work of separation of 1.57 J/m² for this one", "SrV₂O₆ ends, before relaxing and in one cell of its face, in O, VO₂ at 0.7 Å, SrVO at 1.2 Å, O at 2.4 Å", "the potential has no spin, and was given Ni in place of Co", "in the search, ferromagnetic Co kept its bulk's structure throughout"], "other_endings": [], "bonding": "shortest distance across 1.87 Å (Co–O, the film's atom first); contacts within 1.17 times their covalent radii and 0.7 Å of both atoms' shortest: Co–O 11.4 per nm² at 1.87–2.20 Å", "structure": {"cell_A": [[3.646, 0.0, 0.0], [0.0, 9.663, 0.0], [0.0, 0.0, 44.8]], "symbols": "O O V O O Sr V O O O O V Sr O O V O O O O V O O Sr V O O O O V Sr O O V O O O O V O O Sr V O O O O V Sr O O V O O Co Co Co Co Co Co Co Co Co Co Co Co Co Co Co Co Co Co Co Co Co Co Co Co Co Co Co Co Co Co Co Co Co Co Co Co Co Co Co Co", "substrate_atoms": 54, "positions_from_the_learned_potential_A": [[0.91, 5.76, 7.22], [2.73, 7.85, 7.62], [0.91, 7.25, 7.93], [0.91, 9.38, 7.95], [2.74, 1.72, 7.99], [0.91, 3.5, 8.41], [2.74, 0.06, 8.37], [0.91, 6.96, 9.52], [2.74, 4.53, 9.88], [2.74, 9.49, 10.0], [0.91, 2.12, 10.42], [2.73, 4.86, 11.49], [0.91, 8.42, 11.53], [2.74, 6.51, 11.73], [0.91, 4.52, 11.96], [0.91, 2.48, 11.99], [2.74, 2.96, 12.28], [0.91, 1.0, 12.8], [2.73, 8.67, 13.36], [0.91, 6.71, 13.9], [2.73, 7.19, 14.19], [2.73, 5.14, 14.19], [0.91, 3.15, 14.4], [2.73, 1.27, 14.6], [0.91, 4.8, 14.66], [2.73, 7.56, 15.77], [0.91, 0.26, 16.14], [0.91, 5.1, 16.28], [2.73, 2.73, 16.66], [0.91, 9.63, 17.76], [2.73, 6.1, 17.83], [0.91, 7.98, 18.02], [2.73, 0.31, 18.23], [2.73, 2.36, 18.23], [0.91, 1.88, 18.52], [2.73, 3.83, 19.07], [0.91, 5.83, 19.62], [2.74, 7.78, 20.2], [0.91, 7.29, 20.46], [0.92, 9.33, 20.53], [2.74, 1.65, 20.73], [0.91, 3.57, 20.79], [2.74, 0.01, 20.97], [0.91, 6.9, 22.04], [2.71, 4.71, 22.38], [2.75, 9.34, 22.61], [0.91, 2.08, 22.8], [2.65, 4.81, 24.02], [0.96, 8.29, 24.01], [2.76, 6.42, 24.79], [0.87, 4.42, 24.36], [0.87, 2.38, 24.38], [2.68, 2.92, 24.69], [0.55, 0.84, 25.12], [1.15, 1.91, 37.58], [2.97, 0.7, 36.35], [1.15, 1.91, 35.13], [2.97, 0.7, 33.9], [1.15, 1.91, 32.67], [2.97, 0.7, 31.44], [1.15, 1.91, 30.22], [2.97, 0.7, 28.99], [1.15, 1.91, 27.76], [2.97, 0.7, 26.54], [1.15, 4.33, 37.58], [2.97, 3.12, 36.35], [1.15, 4.33, 35.13], [2.97, 3.12, 33.9], [1.15, 4.33, 32.67], [2.97, 3.12, 31.44], [1.15, 4.33, 30.22], [2.97, 3.12, 28.99], [1.15, 4.33, 27.76], [2.97, 3.12, 26.54], [1.15, 6.74, 37.58], [2.97, 5.53, 36.35], [1.15, 6.74, 35.13], [2.97, 5.53, 33.9], [1.15, 6.74, 32.67], [2.97, 5.53, 31.44], [1.15, 6.74, 30.22], [2.97, 5.53, 28.99], [1.15, 6.74, 27.76], [2.97, 5.53, 26.54], [1.15, 9.16, 37.58], [2.97, 7.95, 36.35], [1.15, 9.16, 35.13], [2.97, 7.95, 33.9], [1.15, 9.16, 32.67], [2.97, 7.95, 31.44], [1.15, 9.16, 30.22], [2.97, 7.95, 28.99], [1.15, 9.16, 27.76], [2.97, 7.95, 26.54]], "relaxed_positions_A": [[0.91, 5.76, 7.22], [2.73, 7.85, 7.62], [0.91, 7.25, 7.93], [0.91, 9.38, 7.95], [2.74, 1.72, 7.99], [0.91, 3.5, 8.41], [2.74, 0.06, 8.37], [0.91, 6.96, 9.52], [2.74, 4.53, 9.88], [2.74, 9.49, 10.0], [0.91, 2.12, 10.42], [2.73, 4.86, 11.49], [0.91, 8.42, 11.53], [2.74, 6.51, 11.73], [0.91, 4.52, 11.96], [0.91, 2.48, 11.99], [2.74, 2.96, 12.28], [0.91, 1.0, 12.8], [2.73, 8.67, 13.36], [0.91, 6.71, 13.9], [2.73, 7.19, 14.19], [2.73, 5.14, 14.19], [0.91, 3.15, 14.4], [2.73, 1.27, 14.6], [0.91, 4.8, 14.66], [2.73, 7.56, 15.77], [0.91, 0.26, 16.14], [0.91, 5.1, 16.28], [2.73, 2.73, 16.66], [0.91, 9.63, 17.76], [2.73, 6.1, 17.83], [0.91, 7.98, 18.02], [2.73, 0.31, 18.23], [2.73, 2.36, 18.23], [0.91, 1.88, 18.52], [2.73, 3.83, 19.07], [0.91, 5.83, 19.62], [2.74, 7.76, 20.2], [0.91, 7.28, 20.48], [0.92, 9.32, 20.51], [2.74, 1.65, 20.71], [0.9, 3.62, 20.86], [2.74, 0.01, 20.98], [0.91, 6.88, 22.05], [2.71, 4.65, 22.4], [2.75, 9.34, 22.6], [0.93, 2.12, 22.8], [2.69, 4.8, 24.05], [0.97, 8.23, 24.09], [2.77, 6.54, 25.01], [0.86, 4.45, 24.47], [0.87, 2.43, 24.37], [2.69, 2.9, 24.8], [0.6, 0.84, 25.11], [1.13, 1.81, 37.65], [2.95, 0.6, 36.42], [1.13, 1.81, 35.2], [2.95, 0.6, 33.97], [1.13, 1.81, 32.74], [2.95, 0.6, 31.5], [1.13, 1.8, 30.28], [2.96, 0.59, 29.03], [1.16, 1.81, 27.86], [3.14, 0.59, 26.61], [1.13, 4.23, 37.65], [2.95, 3.02, 36.42], [1.13, 4.23, 35.2], [2.95, 3.02, 33.97], [1.13, 4.23, 32.74], [2.95, 3.02, 31.52], [1.12, 4.21, 30.3], [2.96, 3.0, 29.09], [1.09, 4.24, 27.85], [2.87, 3.15, 26.75], [1.13, 6.64, 37.65], [2.95, 5.44, 36.42], [1.13, 6.64, 35.2], [2.95, 5.44, 33.97], [1.13, 6.64, 32.74], [2.95, 5.43, 31.52], [1.12, 6.63, 30.31], [2.93, 5.42, 29.09], [1.1, 6.63, 27.91], [2.91, 5.51, 26.7], [1.13, 9.06, 37.65], [2.95, 7.85, 36.42], [1.13, 9.06, 35.2], [2.95, 7.85, 33.97], [1.13, 9.06, 32.74], [2.95, 7.85, 31.53], [1.13, 9.05, 30.29], [2.95, 7.84, 29.11], [1.16, 9.03, 27.82], [2.93, 7.87, 26.75]], "largest_force_eV_per_A": 0.061}, "run_times": ["structure search with the learned potential PET-MAD and D3 (94 atoms): 200 s on 16 vCPUs (AMD EPYC).", "r²SCAN+rVV10 potentials and edges of a bulk crystal in our DFT code (36 atoms): 26 s on 16 vCPUs (Intel Xeon).", "HSE06 band edges of a bulk crystal in our DFT code (36 atoms): 17 s on 60 vCPUs (AMD EPYC).", "r²SCAN+rVV10 relaxation of a slab in our DFT code, 3 runs (40 to 94 atoms): 36 to 3,763 s each on 16 vCPUs (AMD EPYC, Intel Xeon).", "r²SCAN+rVV10 single point of a slab in our DFT code (94 atoms): 859 s on 60 vCPUs (AMD EPYC).", "r²SCAN+rVV10 single point of a slab in our DFT code, 2 runs (40 to 54 atoms): 105 to 154 s each on 16 vCPUs (Intel Xeon)."]}